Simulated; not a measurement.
{"formula": "Sc2(SO3)3", "space_group": "P6_3/m", "property": "infrared spectrum", "method": {"name": "r²SCAN, from the harmonic vibrations at Γ and the Born charges", "program": "dft", "known_error": "In our tests of r²SCAN on 200 measured infrared and Raman lines of 41 crystals, half of the frequencies were within 1.6% and nine in ten within 7%, soft ones worst, but no intensity was compared with a measurement."}, "notes": ["By symmetry, the optical modes are 8Ag + 6E1g + 8E2g, seen in Raman spectra alone; 5Au + 7E1u, seen in infrared spectra alone; and 6Bg + 8Bu + 6E2u, seen in neither.", "Only a few kinds of bond are examined in naming a mode's motion, so it may also stretch others.", "The lines are at their harmonic, transverse frequencies. Stability away from Γ wasn't calculated. Intensities are areas, averaged over directions and for a mole of the formula as it's written. A relative one has the largest as 100, and is null where symmetry forbids the line. Brackets give the direction of the field that is absorbed. Only the main shares of the kinetic energy are given.", "The remaining notes are on the crystal's structure and ground state.", "The gap in r²SCAN is typically 20 to 30% too narrow, by our tests."], "caution": "Some of these results are doubtful; see the notes after them.", "values": {"infrared_active_lines": 12, "strongest_line_cm-1": 783, "its_intensity_km_per_mol": 4012, "total_intensity_km_per_mol": 13725, "highest_polar_longitudinal_frequency_cm-1": 1131, "lines": [{"frequency_cm-1": 64, "symmetry": "E2u", "relative_intensity": null, "raman_active": false, "kinetic_energy": "O 81%"}, {"frequency_cm-1": 69, "symmetry": "Bg", "relative_intensity": null, "raman_active": false, "kinetic_energy": "O 73%, Sc 16%", "motion": "turns SO₃ groups"}, {"frequency_cm-1": 79, "symmetry": "E1g", "relative_intensity": null, "raman_active": true, "kinetic_energy": "O 87%", "motion": "turns SO₃ groups"}, {"frequency_cm-1": 111, "symmetry": "Bu", "relative_intensity": null, "raman_active": false, "kinetic_energy": "O 65%, S 34%", "motion": "shifts SO₃ groups"}, {"frequency_cm-1": 115, "symmetry": "E2g", "relative_intensity": null, "raman_active": true, "kinetic_energy": "O 50%, Sc 27%, S 23%"}, {"frequency_cm-1": 116, "symmetry": "E1g", "relative_intensity": null, "raman_active": true, "kinetic_energy": "Sc 35%, O 34%, S 32%", "motion": "shifts SO₃ groups"}, {"frequency_cm-1": 119, "symmetry": "Ag", "relative_intensity": null, "raman_active": true, "kinetic_energy": "O 85%, S 15%", "motion": "turns SO₃ groups"}, {"frequency_cm-1": 135, "symmetry": "E2u", "relative_intensity": null, "raman_active": false, "kinetic_energy": "Sc 49%, O 36%"}, {"frequency_cm-1": 158, "symmetry": "Bu", "relative_intensity": null, "raman_active": false, "kinetic_energy": "O 91%"}, {"frequency_cm-1": 166, "symmetry": "Ag", "relative_intensity": null, "raman_active": true, "kinetic_energy": "O 64%, S 32%", "motion": "shifts SO₃ groups"}, {"frequency_cm-1": 179, "symmetry": "Au (∥ c)", "relative_intensity": 2, "raman_active": false, "kinetic_energy": "O 89%", "motion": "turns SO₃ groups"}, {"frequency_cm-1": 186, "symmetry": "E2g", "relative_intensity": null, "raman_active": true, "kinetic_energy": "O 56%, S 37%", "motion": "shifts SO₃ groups"}, {"frequency_cm-1": 189, "symmetry": "Bg", "relative_intensity": null, "raman_active": false, "kinetic_energy": "O 83%"}, {"frequency_cm-1": 205, "symmetry": "E1u (⊥ c)", "relative_intensity": 9, "raman_active": false, "kinetic_energy": "O 71%, S 17%", "motion": "turns SO₃ groups"}, {"frequency_cm-1": 209, "symmetry": "E1g", "relative_intensity": null, "raman_active": true, "kinetic_energy": "O 93%", "motion": "turns SO₃ groups"}, {"frequency_cm-1": 211, "symmetry": "E2g", "relative_intensity": null, "raman_active": true, "kinetic_energy": "O 86%"}, {"frequency_cm-1": 218, "symmetry": "E2u", "relative_intensity": null, "raman_active": false, "kinetic_energy": "O 92%", "motion": "turns SO₃ groups"}, {"frequency_cm-1": 218, "symmetry": "Ag", "relative_intensity": null, "raman_active": true, "kinetic_energy": "O 39%, Sc 32%, S 29%"}, {"frequency_cm-1": 219, "symmetry": "E1u (⊥ c)", "relative_intensity": 0, "raman_active": false, "kinetic_energy": "O 75%, S 24%", "motion": "shifts SO₃ groups"}, {"frequency_cm-1": 224, "symmetry": "Au (∥ c)", "relative_intensity": 7, "raman_active": false, "kinetic_energy": "O 86%", "motion": "turns SO₃ groups"}, {"frequency_cm-1": 233, "symmetry": "Bg", "relative_intensity": null, "raman_active": false, "kinetic_energy": "Sc 54%, O 36%"}, {"frequency_cm-1": 277, "symmetry": "Bu", "relative_intensity": null, "raman_active": false, "kinetic_energy": "S 44%, O 42%", "motion": "shifts SO₃ groups"}, {"frequency_cm-1": 330, "symmetry": "E2u", "relative_intensity": null, "raman_active": false, "kinetic_energy": "O 51%, Sc 36%", "motion": "stretches Sc–O"}, {"frequency_cm-1": 333, "symmetry": "E1g", "relative_intensity": null, "raman_active": true, "kinetic_energy": "Sc 45%, O 44%", "motion": "stretches Sc–O"}, {"frequency_cm-1": 341, "symmetry": "Au (∥ c)", "relative_intensity": 31, "raman_active": false, "kinetic_energy": "Sc 47%, O 40%", "motion": "stretches Sc–O"}, {"frequency_cm-1": 345, "symmetry": "E1u (⊥ c)", "relative_intensity": 53, "raman_active": false, "kinetic_energy": "Sc 48%, O 43%", "motion": "stretches Sc–O"}, {"frequency_cm-1": 361, "symmetry": "Ag", "relative_intensity": null, "raman_active": true, "kinetic_energy": "Sc 49%, O 41%", "motion": "stretches Sc–O"}, {"frequency_cm-1": 362, "symmetry": "Bg", "relative_intensity": null, "raman_active": false, "kinetic_energy": "O 56%, S 32%"}, {"frequency_cm-1": 369, "symmetry": "E2g", "relative_intensity": null, "raman_active": true, "kinetic_energy": "Sc 53%, O 40%"}, {"frequency_cm-1": 400, "symmetry": "Bu", "relative_intensity": null, "raman_active": false, "kinetic_energy": "Sc 72%, O 24%"}, {"frequency_cm-1": 455, "symmetry": "E1u (⊥ c)", "relative_intensity": 3, "raman_active": false, "kinetic_energy": "O 71%, S 21%", "motion": "bends SO₃ groups"}, {"frequency_cm-1": 458, "symmetry": "E2g", "relative_intensity": null, "raman_active": true, "kinetic_energy": "O 74%, S 20%", "motion": "bends SO₃ groups"}, {"frequency_cm-1": 465, "symmetry": "Bu", "relative_intensity": null, "raman_active": false, "kinetic_energy": "O 76%, S 23%", "motion": "bends SO₃ groups"}, {"frequency_cm-1": 484, "symmetry": "Ag", "relative_intensity": null, "raman_active": true, "kinetic_energy": "O 66%, S 22%", "motion": "bends SO₃ groups"}, {"frequency_cm-1": 507, "symmetry": "E2u", "relative_intensity": null, "raman_active": false, "kinetic_energy": "O 79%, S 17%", "motion": "bends SO₃ groups"}, {"frequency_cm-1": 517, "symmetry": "Au (∥ c)", "relative_intensity": 12, "raman_active": false, "kinetic_energy": "O 74%, S 26%", "motion": "bends SO₃ groups"}, {"frequency_cm-1": 521, "symmetry": "Bg", "relative_intensity": null, "raman_active": false, "kinetic_energy": "O 87%", "motion": "bends SO₃ groups"}, {"frequency_cm-1": 525, "symmetry": "E1g", "relative_intensity": null, "raman_active": true, "kinetic_energy": "O 81%, S 15%", "motion": "bends SO₃ groups"}, {"frequency_cm-1": 587, "symmetry": "E1u (⊥ c)", "relative_intensity": 5, "raman_active": false, "kinetic_energy": "O 58%, S 41%", "motion": "bends SO₃ groups"}, {"frequency_cm-1": 598, "symmetry": "E2g", "relative_intensity": null, "raman_active": true, "kinetic_energy": "O 55%, S 40%", "motion": "bends SO₃ groups"}, {"frequency_cm-1": 605, "symmetry": "Ag", "relative_intensity": null, "raman_active": true, "kinetic_energy": "O 60%, S 40%", "motion": "bends SO₃ groups"}, {"frequency_cm-1": 611, "symmetry": "Bu", "relative_intensity": null, "raman_active": false, "kinetic_energy": "O 51%, S 42%", "motion": "bends SO₃ groups"}, {"frequency_cm-1": 774, "symmetry": "E2g", "relative_intensity": null, "raman_active": true, "kinetic_energy": "O 61%, S 38%", "motion": "stretches S–O antisymmetrically"}, {"frequency_cm-1": 783, "symmetry": "E1u (⊥ c)", "relative_intensity": 100, "raman_active": false, "kinetic_energy": "O 60%, S 39%", "motion": "stretches S–O antisymmetrically"}, {"frequency_cm-1": 830, "symmetry": "Ag", "relative_intensity": null, "raman_active": true, "kinetic_energy": "O 66%, S 32%", "motion": "stretches S–O antisymmetrically"}, {"frequency_cm-1": 918, "symmetry": "E1g", "relative_intensity": null, "raman_active": true, "kinetic_energy": "O 61%, S 38%", "motion": "stretches S–O antisymmetrically"}, {"frequency_cm-1": 921, "symmetry": "Bu", "relative_intensity": null, "raman_active": false, "kinetic_energy": "O 75%, S 25%", "motion": "stretches S–O"}, {"frequency_cm-1": 924, "symmetry": "E2u", "relative_intensity": null, "raman_active": false, "kinetic_energy": "O 61%, S 39%", "motion": "stretches S–O antisymmetrically"}, {"frequency_cm-1": 993, "symmetry": "Au (∥ c)", "relative_intensity": 85, "raman_active": false, "kinetic_energy": "O 68%, S 32%", "motion": "stretches S–O antisymmetrically"}, {"frequency_cm-1": 1015, "symmetry": "E1u (⊥ c)", "relative_intensity": 36, "raman_active": false, "kinetic_energy": "O 79%, S 21%", "motion": "stretches S–O symmetrically"}, {"frequency_cm-1": 1017, "symmetry": "E2g", "relative_intensity": null, "raman_active": true, "kinetic_energy": "O 78%, S 21%", "motion": "stretches S–O symmetrically"}, {"frequency_cm-1": 1047, "symmetry": "Bg", "relative_intensity": null, "raman_active": false, "kinetic_energy": "O 64%, S 36%", "motion": "stretches S–O antisymmetrically"}, {"frequency_cm-1": 1049, "symmetry": "Ag", "relative_intensity": null, "raman_active": true, "kinetic_energy": "O 79%, S 21%", "motion": "stretches S–O symmetrically"}, {"frequency_cm-1": 1091, "symmetry": "Bu", "relative_intensity": null, "raman_active": false, "kinetic_energy": "O 76%, S 23%", "motion": "stretches S–O"}]}, "structure": {"cell": {"a": 8.07, "c": 7.599}, "sites": [["Sc", "4f", "1/3", "2/3", 0.0425], ["S", "6h", 0.3162, 0.0345, 0.25], ["O", "6h", 0.1306, 0.4973, 0.25], ["O", "12i", 0.1516, 0.7259, 0.5903]], "relaxed_in": "r²SCAN", "starting_structure": "a guess, made by putting other elements into another crystal's structure, and relaxing or resizing it with learned potentials"}, "ground_state": {"method": "r²SCAN", "program": "dft", "energy_above_hull_meV_per_atom": 107, "magnetic_order": "none"}, "notes_on_the_results": {"notes": ["The second strongest line, at 993 cm⁻¹, is 85% as strong as the strongest, so a small error could make them change places.", "The Born charges, as means over directions and each element's atoms, are 4.07 for Sc, 2.90 for S and −1.87 for O. A line's dipole needn't follow from the mean Born charges, since their principal values run from 1.48 to 3.84 for S and from −3.73 to −0.71 for O."]}, "run_times": {"this_property": ["r²SCAN DFPT Γ-point phonons, permittivity and Born charges with their ground state (28 atoms, 3×3×3 k-mesh, further k-points of its own for the field's response): 48 s on 16 vCPUs (Intel Xeon)."]}}